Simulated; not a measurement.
{"series": "W clusters on bare α-MoO₃(010)", "what_changes": "the number of atoms", "about": "These values are gathered from the members' own records, and the series may have further members that aren't given here. A pair of members is compared in the methods that have both. The methods disagree on it if two put it in opposite orders, each by more than any stated margin, and it's otherwise too close to tell if one is within that margin. Signs are counted likewise. A percentage is null where the mean size is within the margin. Agreement between methods doesn't show that they're right.", "quantities": [{"quantity": "binding of the last atom, against a lone adatom, in eV", "methods_and_checks": ["Slab DFT in our DFT code, on the lowest flat and heaped clusters that a search with learned potentials and DFT found. Each semilocal method relaxed those, and any hybrid's or VASP's values are single points. A positive binding is a gain. One that breaks or much stretches a bond of the slab counts as reacted, and is used only where no other was found, or where most clusters react. A cluster is heaped if an atom sits on top of others, or stands over 1.2 Å above one and clearly further from the slab, so an upright one counts. Any other is called flat, and can be tilted, puckered or even three-dimensional. Either may be a saddle. This method missed our own marks against measurements. In r²SCAN+rVV10, dimers' binding on metals had a median error of 47% (0.09 eV; always guessing the measured median gives 34%), too strong in 6 of 14, with the right sign in 10 of 11 changes over 0.1 eV. Lone atoms' binding, nearly all on metals, had a median error of 26% (0.53 eV; always guessing the measured median gives 15%), too strong in 21 of 26, with the right sign in 48 of 62 changes over 0.1 eV. Whether the flat cluster of six is the lower gave the observed wetting in 50 of 59 pairs, and wrongly said 'wets' in 9 and 'does not wet' in 0, while guessing that metals alone are wetted gets 50. No nitride, silica or passivated face was among these. The search can miss a form's lowest cluster, and the slab, its mesh or a sheet's cell can be too small. A search of twice the effort from another seed, on 25 random pairs whose surface mostly stays intact, ended over 0.1 eV lower for 8 of 129 structures and as much higher for 1 (by at most 1.2 eV, or 11% of that one's binding against free atoms). It found 6 forms that the first hadn't, and missed 3. With a denser mesh (and a metal one layer thicker) or a wider sheet, the binding per atom of 12 clusters of four against free atoms moved by at most 0.09 eV (2%). Heaped less flat moved by at most 0.11 eV (10% of its mean size), but for one case whose new search missed the lowest heap, by 2.0 eV."], "members": [{"member": "2 atoms", "note": "A reacted structure lies 1.0 eV lower in r²SCAN+rVV10. Its own record lists doubts.", "r²SCAN+rVV10": -0.57, "HSE06+D3(BJ)": -1.62}, {"member": "4 atoms", "note": "Its flat form's atoms differ in height by 1.1 Å, so that form isn't a level layer. Its heaped form reaches 1.3 Å deeper than the flat one, into the surface or a hollow of it, and so isn't a mound on top. A reacted structure lies 1.3 eV lower in r²SCAN+rVV10. Its own record lists doubts.", "r²SCAN+rVV10": -0.02}, {"member": "5 atoms", "note": "Its heaped form reaches 1.8 Å deeper than the flat one, into the surface or a hollow of it, and so isn't a mound on top. A reacted structure lies 1.3 eV lower in r²SCAN+rVV10. Its own record lists doubts.", "r²SCAN+rVV10": -0.77}, {"member": "6 atoms", "note": "Its flat form's atoms differ in height by 1.3 Å, so that form isn't a level layer. Its heaped form reaches 1.2 Å deeper than the flat one, into the surface or a hollow of it, and so isn't a mound on top. A reacted structure lies 3.7 eV lower in r²SCAN+rVV10. Its own record lists doubts.", "r²SCAN+rVV10": -1.39}]}, {"quantity": "energy per atom over the bulk metal, in eV", "methods_and_checks": ["Slab DFT in our DFT code, on the lowest flat and heaped clusters that a search with learned potentials and DFT found. Each semilocal method relaxed those, and any hybrid's or VASP's values are single points. A positive binding is a gain. One that breaks or much stretches a bond of the slab counts as reacted, and is used only where no other was found, or where most clusters react. A cluster is heaped if an atom sits on top of others, or stands over 1.2 Å above one and clearly further from the slab, so an upright one counts. Any other is called flat, and can be tilted, puckered or even three-dimensional. Either may be a saddle. This method missed our own marks against measurements. In r²SCAN+rVV10, dimers' binding on metals had a median error of 47% (0.09 eV; always guessing the measured median gives 34%), too strong in 6 of 14, with the right sign in 10 of 11 changes over 0.1 eV. Lone atoms' binding, nearly all on metals, had a median error of 26% (0.53 eV; always guessing the measured median gives 15%), too strong in 21 of 26, with the right sign in 48 of 62 changes over 0.1 eV. Whether the flat cluster of six is the lower gave the observed wetting in 50 of 59 pairs, and wrongly said 'wets' in 9 and 'does not wet' in 0, while guessing that metals alone are wetted gets 50. No nitride, silica or passivated face was among these. The search can miss a form's lowest cluster, and the slab, its mesh or a sheet's cell can be too small. A search of twice the effort from another seed, on 25 random pairs whose surface mostly stays intact, ended over 0.1 eV lower for 8 of 129 structures and as much higher for 1 (by at most 1.2 eV, or 11% of that one's binding against free atoms). It found 6 forms that the first hadn't, and missed 3. With a denser mesh (and a metal one layer thicker) or a wider sheet, the binding per atom of 12 clusters of four against free atoms moved by at most 0.09 eV (2%). Heaped less flat moved by at most 0.11 eV (10% of its mean size), but for one case whose new search missed the lowest heap, by 2.0 eV."], "members": [{"member": "2 atoms", "note": "A reacted structure lies 1.0 eV lower in r²SCAN+rVV10. Its own record lists doubts.", "r²SCAN+rVV10": 1.49, "PBEsol": 1.26, "rev-vdW-DF2": 1.29}, {"member": "3 atoms", "note": "Its flat form's atoms differ in height by 1.7 Å, so that form isn't a level layer. A reacted structure lies 0.5 eV lower in r²SCAN+rVV10. Its own record lists doubts.", "r²SCAN+rVV10": 1.56, "PBEsol": 1.32, "rev-vdW-DF2": 1.35}, {"member": "4 atoms", "note": "Its flat form's atoms differ in height by 1.1 Å, so that form isn't a level layer. Its heaped form reaches 1.3 Å deeper than the flat one, into the surface or a hollow of it, and so isn't a mound on top. A reacted structure lies 1.3 eV lower in r²SCAN+rVV10. Its own record lists doubts.", "r²SCAN+rVV10": 1.47, "PBEsol": 1.31, "rev-vdW-DF2": 1.36}, {"member": "5 atoms", "note": "Its heaped form reaches 1.8 Å deeper than the flat one, into the surface or a hollow of it, and so isn't a mound on top. A reacted structure lies 1.3 eV lower in r²SCAN+rVV10. Its own record lists doubts.", "r²SCAN+rVV10": 1.58, "PBEsol": 1.39, "rev-vdW-DF2": 1.44}, {"member": "6 atoms", "note": "Its flat form's atoms differ in height by 1.3 Å, so that form isn't a level layer. Its heaped form reaches 1.2 Å deeper than the flat one, into the surface or a hollow of it, and so isn't a mound on top. A reacted structure lies 3.7 eV lower in r²SCAN+rVV10. Its own record lists doubts.", "r²SCAN+rVV10": 1.75, "PBEsol": 1.6, "rev-vdW-DF2": 1.66}], "agreement": {"margin": 0.04, "all methods": {"on_each_member's_sign": {"agree": 5, "disagree": 0}, "on_each_pair's_order": {"agree": 7, "disagree": 0, "too_close_to_tell": 3}}, "PBEsol against r²SCAN+rVV10": {"on_each_member's_sign": {"agree": 5, "disagree": 0}, "on_each_pair's_order": {"agree": 7, "disagree": 0, "too_close_to_tell": 3}, "mean_difference": -0.194, "mean_absolute_difference_as_percent_of_the_mean_size": 12.4, "mean_absolute_difference_in_changes_between_members_as_percent_of_their_mean_size": 38.5}, "rev-vdW-DF2 against r²SCAN+rVV10": {"on_each_member's_sign": {"agree": 5, "disagree": 0}, "on_each_pair's_order": {"agree": 7, "disagree": 0, "too_close_to_tell": 3}, "mean_difference": -0.15, "mean_absolute_difference_as_percent_of_the_mean_size": 9.6, "mean_absolute_difference_in_changes_between_members_as_percent_of_their_mean_size": 50.8}}}, {"quantity": "heaped less flat, for the whole cluster (positive if flat is lower), in eV", "methods_and_checks": ["Slab DFT in our DFT code, on the lowest flat and heaped clusters that a search with learned potentials and DFT found. Each semilocal method relaxed those, and any hybrid's or VASP's values are single points. A positive binding is a gain. One that breaks or much stretches a bond of the slab counts as reacted, and is used only where no other was found, or where most clusters react. A cluster is heaped if an atom sits on top of others, or stands over 1.2 Å above one and clearly further from the slab, so an upright one counts. Any other is called flat, and can be tilted, puckered or even three-dimensional. Either may be a saddle. This method missed our own marks against measurements. In r²SCAN+rVV10, dimers' binding on metals had a median error of 47% (0.09 eV; always guessing the measured median gives 34%), too strong in 6 of 14, with the right sign in 10 of 11 changes over 0.1 eV. Lone atoms' binding, nearly all on metals, had a median error of 26% (0.53 eV; always guessing the measured median gives 15%), too strong in 21 of 26, with the right sign in 48 of 62 changes over 0.1 eV. Whether the flat cluster of six is the lower gave the observed wetting in 50 of 59 pairs, and wrongly said 'wets' in 9 and 'does not wet' in 0, while guessing that metals alone are wetted gets 50. No nitride, silica or passivated face was among these. The search can miss a form's lowest cluster, and the slab, its mesh or a sheet's cell can be too small. A search of twice the effort from another seed, on 25 random pairs whose surface mostly stays intact, ended over 0.1 eV lower for 8 of 129 structures and as much higher for 1 (by at most 1.2 eV, or 11% of that one's binding against free atoms). It found 6 forms that the first hadn't, and missed 3. With a denser mesh (and a metal one layer thicker) or a wider sheet, the binding per atom of 12 clusters of four against free atoms moved by at most 0.09 eV (2%). Heaped less flat moved by at most 0.11 eV (10% of its mean size), but for one case whose new search missed the lowest heap, by 2.0 eV."], "members": [{"member": "3 atoms", "note": "Its flat form's atoms differ in height by 1.7 Å, so that form isn't a level layer. A reacted structure lies 0.5 eV lower in r²SCAN+rVV10. Its own record lists doubts.", "r²SCAN+rVV10": -0.37, "PBEsol": -0.47, "rev-vdW-DF2": -0.67}, {"member": "4 atoms", "note": "Its flat form's atoms differ in height by 1.1 Å, so that form isn't a level layer. Its heaped form reaches 1.3 Å deeper than the flat one, into the surface or a hollow of it, and so isn't a mound on top. A reacted structure lies 1.3 eV lower in r²SCAN+rVV10. Its own record lists doubts.", "r²SCAN+rVV10": -0.6, "PBEsol": -0.63, "rev-vdW-DF2": -0.34, "HSE06+D3(BJ)": -0.91}, {"member": "6 atoms", "note": "Its flat form's atoms differ in height by 1.3 Å, so that form isn't a level layer. Its heaped form reaches 1.2 Å deeper than the flat one, into the surface or a hollow of it, and so isn't a mound on top. A reacted structure lies 3.7 eV lower in r²SCAN+rVV10. Its own record lists doubts.", "r²SCAN+rVV10": -1.65, "PBEsol": -1.66, "rev-vdW-DF2": -1.15, "HSE06+D3(BJ)": -2.98}], "agreement": {"margin": 0.05, "all methods": {"on_each_member's_sign": {"agree": 3, "disagree": 0}, "on_each_pair's_order": {"agree": 2, "disagree": 1}}, "PBEsol against r²SCAN+rVV10": {"on_each_member's_sign": {"agree": 3, "disagree": 0}, "on_each_pair's_order": {"agree": 3, "disagree": 0}, "mean_difference": -0.0467, "mean_absolute_difference_as_percent_of_the_mean_size": 5.3, "mean_absolute_difference_in_changes_between_members_as_percent_of_their_mean_size": 7.0}, "rev-vdW-DF2 against r²SCAN+rVV10": {"on_each_member's_sign": {"agree": 3, "disagree": 0}, "on_each_pair's_order": {"agree": 2, "disagree": 1}, "mean_difference": 0.153, "mean_absolute_difference_as_percent_of_the_mean_size": 40.5, "mean_absolute_difference_in_changes_between_members_as_percent_of_their_mean_size": 62.5}, "HSE06+D3(BJ) against r²SCAN+rVV10": {"on_each_member's_sign": {"agree": 2, "disagree": 0}, "on_each_pair's_order": {"agree": 1, "disagree": 0}, "mean_difference": -0.82, "mean_absolute_difference_as_percent_of_the_mean_size": 72.9, "mean_absolute_difference_in_changes_between_members_as_percent_of_their_mean_size": 97.1}}}]}